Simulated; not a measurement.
{"formula": "AcNiSn2", "space_group": "Cmcm", "property": "orbital make-up of the electronic states", "method": {"name": "r²SCAN, with Löwdin's projections of the states", "program": "our DFT code", "known_error": "In our tests on 61 crystals, our DFT code and VASP agreed within 0.05 eV on a centre and 1 point on a share nine times in ten, but another choice of orbitals often changes a share by 10 to 60% of itself, and typically moves a centre by 0.1 eV, or by 0.3 for an early metal's d and 0.7 for a metal's p."}, "notes": ["Our DFT code projects the states on free atoms' orbitals, made orthogonal by Löwdin's method, and our own script averages over energy, so counts and shares are approximate.", "A shell's centre is the mean energy of the middle 80% of its filled states, over all its element's atoms, and its marks are the means around their 10% and 90% points. Its count includes its share of the bonds, so a formally empty shell has one too.", "Energies are from the Fermi level, and states are counted down to −12 eV, or −17 for Ac 6d, Sn 5s and Sn 5p. A shell may have gaps between its marks, so its centre is a mean and needn't be a level. Weight in a distant band can pull a mark far out, and the centre too.", "Densities of states are of both spins, and are converged to about 5%, except beside narrow peaks and in dips. Those at the Fermi level are averaged over about 0.1 eV, so beside a steep edge they take in its tail.", "The rest of the states lies in shells that aren't named, such as most elements' outer s, or in no orbital, as between the atoms. Most metals' empty p shells aren't projected on, so their neighbours' counts and shares take in part of that weight.", "The d shell of Ac is wide enough to take in part of the neighbours' states, so its weight in the filled states and at the Fermi level can be too high.", "The f shell of Ac is empty in the free atom, so its count is mixed in from other states, and its weight in the filled states and at the Fermi level depends much on the projection.", "These states are calculated without spin–orbit coupling, which would split Sn 5p."], "values": {"filled_shells": {"Ac 6d": {"electrons_per_atom": 2.3, "centre_eV": -2.69, "lower_mark_eV": -7.9, "upper_mark_eV": -0.5}, "Ac 5f": {"electrons_per_atom": 0.4, "centre_eV": -3.06, "lower_mark_eV": -7.7, "upper_mark_eV": -0.5}, "Ni 3d": {"electrons_per_atom": 8.9, "centre_eV": -1.79, "lower_mark_eV": -2.8, "upper_mark_eV": -0.9}, "Sn 5s": {"electrons_per_atom": 1.3, "centre_eV": -7.67, "lower_mark_eV": -9.5, "upper_mark_eV": -3.9}, "Sn 5p": {"electrons_per_atom": 2.8, "centre_eV": -2.89, "lower_mark_eV": -7.4, "upper_mark_eV": -0.8}}, "states_at_the_fermi_level_per_eV_per_atom": 0.45, "mean_states_per_eV_per_atom_in_ranges_from_the_fermi_level": {"−1.5 to 0 eV": 0.86, "−0.3 to 0 eV": 0.48, "0 to 0.3 eV": 0.42, "0 to 1.5 eV": 0.38}, "shares_at_the_fermi_level_percent": {"Ni 3d": 32, "Sn 5p": 28, "Ac 6d": 27, "Ac 5f": 5, "Sn 5s": 4, "the rest": 4}, "states_at_the_fermi_level_per_eV_per_atom_of_its_element": {"Ac 6d": 0.49, "Ac 5f": 0.09, "Ni 3d": 0.57, "Sn 5s": 0.037, "Sn 5p": 0.25}}, "structure": {"cell": {"a": 4.641, "b": 18.583, "c": 4.626}, "sites": [["Ac", "4c", 0, 0.1097, 0.25], ["Ni", "4c", 0, 0.3165, 0.25], ["Sn", "4c", 0, 0.4528, 0.25], ["Sn", "4c", 0, 0.7496, 0.25]], "relaxed_in": "r²SCAN", "starting_structure": "a guess, made by putting other elements into another crystal's structure, and relaxing or resizing it with learned potentials"}, "ground_state": {"method": "r²SCAN", "program": "our DFT code", "energy_above_hull_meV_per_atom": 0, "magnetic_order": "none"}, "notes_on_the_results": {"notes": ["Within 1.5 eV of the Fermi level the density of states, per eV and atom and averaged over about 0.1 eV, is highest (1.80) at the lower end of that range. Within 1.5 eV of the Fermi level it is lowest (0.28) at +0.70 eV."]}, "run_times": {"this_property": ["Our DFT code, r²SCAN single point with density of states (8 atoms, 8×8×8 k-mesh, 3,150-point k-mesh for the density of states): 1.8 min on 16 vCPUs (Intel Xeon)."]}}